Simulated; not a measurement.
{"formula": "CsRbPo4", "space_group": "P4/mmm", "property": "Bader charges", "method": {"name": "r²SCAN+rVV10, with Bader's analysis of the density", "program": "our DFT code", "known_error": "In our tests on over 100 crystals, our DFT code's and VASP's mean charges of an element differed by 0.01 e in the median, and by about 0.3 e at most, in perchlorates, where our DFT code's match a calculation with all the electrons."}, "notes": ["A Bader charge is not an oxidation state: in a salt it's usually smaller, and in an alloy it also counts how the atoms share the space.", "Our own script averages the atoms' charges, and gives any maximum of the density on a bond between two like atoms of a non-metal or metalloid to those atoms.", "Electrons between the atoms, as in an electride, count as an atom's unless the density has a maximum there.", "The values leave out spin–orbit coupling.", "The remaining notes are on the crystal's structure and ground state.", "Nearly all the compounds of Po from which the hull is built are copies of like elements' compounds, so a missing competing phase is likelier than usual."], "values": {"mean_charges_e": {"Cs": 0.74, "Rb": 0.77, "Po": -0.38}, "mean_basin_volumes_Å3": {"Cs": 41.0, "Rb": 30.8, "Po": 46.6}}, "structure": {"cell": {"a": 4.69, "c": 12.396}, "sites": [["Cs", "1a", 0, 0, 0], ["Rb", "1d", 0.5, 0.5, 0.5], ["Po", "4i", 0, 0.5, 0.2578]], "relaxed_in": "r²SCAN+rVV10", "starting_structure": "a guess, made by putting other elements into another crystal's structure, with its cell estimated from like compounds, by learned potentials and a fit to DFT's volumes"}, "ground_state": {"method": "r²SCAN+rVV10", "program": "our DFT code", "energy_above_hull_meV_per_atom": 45, "magnetic_order": "none"}, "notes_on_the_results": {"notes": ["The basins leave out 5% of the cell, where the density is under 0.001 electrons per bohr³.", "The remaining notes are on the crystal's structure and ground state.", "Spin–orbit coupling takes the ground state's density of states at the Fermi level from 0.31 to 0.38 per eV per atom."]}, "run_times": {"this_property": ["Our DFT code, r²SCAN+rVV10 single point with Bader charges (6 atoms, 324 k-points): 12 s on 4 vCPUs (AMD EPYC)."]}}